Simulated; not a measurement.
{"material": "R-3c Ga₂O₃(01-12) on Fm-3m SrO(100)", "family": "junctions of semiconductors and insulators", "design": {"substrate": "SrO", "film": "Ga2O3 R-3c", "fit": 1}, "method": "One abrupt interface between two stoichiometric slabs in vacuum, at 0 K, with the film strained to the substrate. Indices are on the axes of each space group's standard setting. Each crystal was relaxed beforehand in r²SCAN+rVV10 in VASP. The learned potential PET-MAD ranked its faces and endings, and with D3 chose the arrangement, and but for magnetic metals and some other magnets set the film's thinning and inner displacements and each slab's far face, which DFT holds as they are. r²SCAN+rVV10 in our DFT code (PAW, 480 eV, dipole correction) relaxed up to 6 Å on each side of the interface, and the same atoms of each slab alone, for up to three pairs of endings. The values are those of the pair with the highest work of separation less the cost of its two cuts, which is the potential's less what the bare slabs gain in DFT. Band edges are those of the unstrained bulk crystals in HSE06, plus any spin–orbit shift from r²SCAN in VASP, lined up by the atoms' potentials in each slab's middle, and followed to the interface along any field there.", "check_against_measurements": {"summary": "The valence offsets were compared with published measurements on 103 pairs, whatever face was measured, and the conduction offsets on 40, many of them derived from measured gaps. They were 0.91 and 0.93 eV off (root mean square). Half of the valence offsets were within 0.38 eV, but 19 missed by over 1 eV, and the worst by 3.9 eV. Sorted afterwards, those with a face that is said to be made neutral by a partly filled plane, or with a warning of a field, did no better than predicting no change, and those with a gap of over 6 eV were about 1.2 eV off. The work and the dipole are unchecked. About a fifth of the library was added after this comparison: most of its magnets, ordered alloys and semimetals, every crystal of over 24 atoms, and those with Pr, Nd or a noble gas.", "properties": {"valence offset": {"bar": "missed, with a mean error in a change of 0.92 eV, against a bar of 0.35 and 1.76 for predicting no change", "least_change_taken_as_resolved": "0.95 eV"}, "conduction offset": {"bar": "missed, with a mean error in a change of 0.70 eV, against a bar of 0.35 and 1.42 for predicting no change", "least_change_taken_as_resolved": "0.95 eV"}}}, "known_limit": "Our DFT code often warns that a k-mesh, which is shifted off Γ, lacks the crystal's symmetry. For 107 bulk crystals with that warning, the HSE06 gaps were within 0.1 eV of VASP's. Its effect on the slabs is untested.", "warnings": ["Nothing tests how far the two crystals would react in time, or whether this interface could be grown. Other faces, endings or oxygen contents can give very different values."], "substrate": {"formula": "SrO", "space_group": "Fm-3m", "lattice_lengths_A": [5.149, 5.149, 5.149], "face": "(100)", "cells_in_the_ending": 1, "outer_planes_before_relaxing": "SrO, SrO at 2.6 Å", "on_the_relaxed_bare_face": "each element's outermost atom lies at a depth of 0.0 Å for Sr and 0.1 Å for O", "hse06_gap_eV": 4.77, "r2scan_rvv10_gap_without_spin_orbit_coupling_eV": 3.75, "spin_orbit_coupling_included": true, "bare_ionisation_energy_eV": 4.81, "bare_electron_affinity_eV": 0.04}, "film": {"formula": "Ga2O3", "space_group": "R-3c", "lattice_lengths_A": [4.985, 4.985, 13.421], "face": "(01-12)", "cells_in_the_ending": 1, "outer_planes_before_relaxing": "O₂, Ga₂ at 0.3 Å, O₂ at 1.1 Å, Ga₂ at 1.9 Å", "on_the_relaxed_bare_face": "each element's outermost atom lies at a depth of 0.0 Å for O and 0.4 Å for Ga", "note": "The lattice lengths are the unstrained crystal's, and the bare levels the strained film's.", "hse06_gap_eV": 4.63, "r2scan_rvv10_gap_without_spin_orbit_coupling_eV": 3.53, "spin_orbit_coupling_included": true, "bare_ionisation_energy_eV": 8.12, "bare_electron_affinity_eV": 3.49}, "fit": "1 cell of Ga₂O₃(01-12) on 2 of SrO(100), with [01-1-1] along [001], in 26.5 Å² and 78 atoms; the film is strained by +3.3% and −3.2% in the plane and +0.2% along its normal", "values": {"valence_offset_eV": -0.33, "conduction_offset_eV": -0.47, "work_of_separation_J_per_m2": 2.34, "shortest_distance_across_A": 2.03, "interface_dipole_eV": 2.98, "alignment": "staggered (type II), with the lower conduction edge in Ga₂O₃ and the higher valence edge in SrO"}, "standard_errors": {}, "definitions": {"valence_offset_eV": "The film's valence edge less the substrate's.", "conduction_offset_eV": "The film's conduction edge less the substrate's.", "work_of_separation_J_per_m2": "The energy to part the interface into two relaxed slabs, with the film still strained.", "shortest_distance_across_A": "The shortest distance between an atom of the substrate and one of the film.", "interface_dipole_eV": "How far joining raises the film's levels against the substrate's, from where a common vacuum level puts them."}, "search": ["the learned potential PET-MAD, with D3's dispersion, relaxed 32 placings, and has a work of separation of 2.35 J/m² for this one", "SrO ends, before relaxing and in one cell of its face, in SrO, SrO at 2.6 Å", "Ga₂O₃ ends, before relaxing and in one cell of its face, in O₂, Ga₂ at 0.3 Å, O₂ at 1.1 Å, Ga₂ at 1.9 Å"], "other_endings": [], "bonding": "shortest distance across 2.03 Å (Ga–O, the film's atom first); contacts within 1.17 times their covalent radii and 0.7 Å of both atoms' shortest: Ga–O 7.5 per nm² at 2.03 Å, O–Sr 22.6 per nm² at 2.33–2.96 Å", "structure": {"cell_A": [[3.641, 3.641, 0.0], [-3.641, 3.641, 0.0], [0.0, 0.0, 48.0]], "symbols": "Sr O Sr O Sr O Sr O Sr O Sr O Sr O Sr O Sr O Sr O Sr O Sr O Sr O Sr O O O Ga Ga O O Ga Ga O O O O Ga Ga O O Ga Ga O O O O Ga Ga O O Ga Ga O O O O Ga Ga O O Ga Ga O O O O Ga Ga O O Ga Ga O O", "substrate_atoms": 28, "positions_from_the_learned_potential_A": [[3.64, 3.64, 7.05], [-1.82, 5.46, 7.12], [1.82, 1.82, 9.6], [3.64, 3.64, 9.6], [0.0, 0.0, 12.18], [1.82, 1.82, 12.18], [1.82, 1.82, 14.76], [0.0, 0.0, 14.76], [0.0, 0.0, 17.33], [-1.82, 5.46, 17.33], [-1.8, 5.45, 19.9], [3.62, 3.66, 19.89], [0.03, 0.07, 22.47], [-1.73, 5.33, 22.45], [-0.0, 3.64, 7.05], [1.82, 5.46, 7.12], [-1.82, 1.82, 9.6], [-0.0, 3.64, 9.6], [0.0, 3.64, 12.18], [1.82, 5.46, 12.18], [1.82, 5.46, 14.76], [0.0, 3.64, 14.76], [0.0, 3.64, 17.33], [-1.82, 1.82, 17.33], [-1.83, 1.83, 19.9], [0.02, 3.61, 19.89], [0.07, 3.67, 22.47], [1.69, 5.55, 22.45], [-0.04, 2.59, 40.95], [2.58, 3.6, 40.94], [0.53, 0.86, 40.51], [0.86, 4.17, 40.51], [0.95, 5.95, 39.93], [-1.33, 4.6, 39.94], [-1.01, 2.72, 39.13], [-0.93, 6.28, 39.13], [-0.23, 0.92, 38.7], [0.91, 3.42, 38.7], [-0.31, 5.87, 37.34], [-1.42, 3.34, 37.34], [0.45, 4.1, 36.98], [-3.19, 4.09, 36.98], [0.73, 2.16, 36.22], [2.16, 4.38, 36.22], [-1.2, 6.08, 35.45], [-1.21, 2.45, 35.44], [-0.44, 4.3, 35.11], [-2.98, 3.21, 35.11], [-0.54, 2.01, 33.68], [2.01, 3.1, 33.68], [0.22, 0.24, 33.35], [0.24, 3.86, 33.35], [0.51, 5.58, 32.58], [-1.7, 4.15, 32.58], [-1.42, 2.22, 31.81], [2.21, 2.23, 31.81], [2.98, 4.08, 31.47], [0.44, 2.99, 31.47], [-0.76, 5.43, 30.04], [-1.85, 2.88, 30.04], [-0.0, 3.66, 29.71], [-3.63, 3.64, 29.71], [0.28, 1.71, 28.97], [1.71, 3.93, 28.97], [-1.63, 5.6, 28.21], [-1.68, 2.01, 28.21], [-0.86, 3.85, 27.81], [0.21, 6.42, 27.81], [-1.1, 1.57, 26.48], [1.56, 2.55, 26.48], [3.31, 3.49, 26.09], [-0.15, 3.32, 26.09], [-0.03, 4.97, 25.07], [-2.32, 3.62, 25.07], [1.77, 5.42, 24.48], [-1.87, 5.41, 24.48], [2.33, 3.6, 24.38], [-0.04, 2.33, 24.38]], "relaxed_positions_A": [[3.64, 3.64, 7.05], [-1.82, 5.46, 7.12], [1.82, 1.82, 9.6], [3.64, 3.64, 9.6], [0.0, 0.0, 12.18], [1.82, 1.82, 12.18], [1.82, 1.82, 14.76], [0.0, 0.0, 14.76], [0.0, 0.0, 17.33], [-1.82, 5.46, 17.33], [-1.8, 5.45, 19.9], [3.62, 3.66, 19.89], [0.03, 0.07, 22.47], [-1.73, 5.32, 22.45], [-0.0, 3.64, 7.05], [1.82, 5.46, 7.12], [-1.82, 1.82, 9.6], [-0.0, 3.64, 9.6], [0.0, 3.64, 12.18], [1.82, 5.46, 12.18], [1.82, 5.46, 14.76], [0.0, 3.64, 14.76], [0.0, 3.64, 17.33], [-1.82, 1.82, 17.33], [-1.83, 1.84, 19.9], [0.02, 3.62, 19.89], [0.07, 3.67, 22.46], [1.68, 5.55, 22.45], [-0.05, 2.58, 40.95], [2.58, 3.6, 40.94], [0.52, 0.86, 40.51], [0.85, 4.17, 40.51], [0.94, 5.95, 39.93], [-1.34, 4.59, 39.93], [-1.01, 2.72, 39.13], [-0.93, 6.27, 39.13], [-0.24, 0.91, 38.7], [0.91, 3.41, 38.7], [-0.31, 5.86, 37.34], [-1.42, 3.33, 37.34], [0.44, 4.09, 36.98], [-3.19, 4.09, 36.98], [0.72, 2.16, 36.22], [2.15, 4.37, 36.21], [-1.2, 6.07, 35.44], [-1.21, 2.45, 35.44], [-0.44, 4.3, 35.11], [-2.99, 3.21, 35.11], [-0.55, 2.01, 33.68], [2.0, 3.09, 33.68], [0.21, 0.23, 33.35], [0.23, 3.86, 33.35], [0.5, 5.57, 32.58], [-1.71, 4.15, 32.58], [-1.42, 2.21, 31.81], [2.2, 2.23, 31.8], [2.98, 4.08, 31.47], [0.43, 2.99, 31.47], [-0.77, 5.43, 30.04], [-1.86, 2.87, 30.04], [-0.01, 3.65, 29.71], [-3.63, 3.63, 29.71], [0.28, 1.71, 28.98], [1.71, 3.93, 28.98], [-1.64, 5.6, 28.21], [-1.69, 2.0, 28.2], [-0.87, 3.85, 27.81], [0.21, 6.42, 27.81], [-1.09, 1.56, 26.49], [1.56, 2.55, 26.49], [3.31, 3.48, 26.08], [-0.16, 3.32, 26.08], [-0.03, 4.97, 25.08], [-2.31, 3.62, 25.08], [1.77, 5.41, 24.48], [-1.87, 5.41, 24.48], [2.33, 3.6, 24.37], [-0.05, 2.33, 24.37]], "largest_force_eV_per_A": 0.034}, "run_times": ["structure search with the learned potential PET-MAD and D3 (78 atoms): 211 s on 16 vCPUs (AMD EPYC).", "r²SCAN+rVV10 potentials and edges of a bulk crystal in our DFT code, 2 runs (2 to 10 atoms): 5 to 6 s each on 16 vCPUs (AMD EPYC, Intel Xeon).", "HSE06 band edges of a bulk crystal in our DFT code, 2 runs (2 to 10 atoms): 6 to 7 s each on 16 vCPUs (AMD EPYC, Intel Xeon).", "r²SCAN+rVV10 relaxation of a slab in our DFT code, 3 runs (28 to 78 atoms): 22 to 247 s each on 16 vCPUs (AMD EPYC, Intel Xeon).", "r²SCAN+rVV10 single point of a slab in our DFT code, 3 runs (28 to 78 atoms): 11 to 57 s each on 16 vCPUs (AMD EPYC, Intel Xeon)."]}